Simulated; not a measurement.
{"formula": "Li2NiSi3", "space_group": "P6_3/mmc", "property": "plasma frequency and Fermi velocity", "method": {"name": "r²SCAN", "program": "The DFT code and BoltzTraP2 26.3.1", "known_error": "In our tests on 28 metals, its plasma frequencies missed the measured ones by 13% in the median and were mostly too high, most of all in the magnets Fe and FeSn, at 1.7 and 2.6 times the measured."}, "notes": ["BoltzTraP2 interpolated the bands from 1729 irreducible k-points. The sums over the Fermi surface are at 300 K, without spin–orbit coupling. The plasma frequency is Drude's, unscreened. All electrons are taken to have one mean free path λ, which isn't calculated. Correlations that make electrons heavier are left out."], "values": {"plasma_frequency_eV": 3.17, "rms_fermi_velocity_1e5_m_per_s": 6.02, "resistivity_times_mean_free_path_1e-16_ohm_m2": 31.4, "lowest_plasma_frequency_eV": 2.89, "highest_plasma_frequency_eV": 3.3, "resistivity_times_mean_free_path_along_best_axis_1e-16_ohm_m2": 30.2, "resistivity_times_mean_free_path_along_worst_axis_1e-16_ohm_m2": 34.2}, "structure": {"cell": {"a": 4.964, "c": 7.435}, "sites": [["Li", "4f", "1/3", "2/3", 0.0639], ["Ni", "2a", 0, 0, 0], ["Si", "6h", 0.83, 0.66, 0.25]], "relaxed_in": "r²SCAN", "starting_structure": "a guess, made by putting other elements into another crystal's structure, and relaxing or resizing it with learned potentials"}, "ground_state": {"method": "r²SCAN", "program": "dft", "energy_above_hull_meV_per_atom": 0, "magnetic_order": "none"}, "notes_on_the_results": {"notes": ["The plasma frequency is 3.30 eV in the ab plane and 2.89 along c, with a root mean square of 3.17. On their own k-mesh, these sums have 0.14 states per eV and atom at the Fermi level.", "The resistivity times λ is 30.2 × 10⁻¹⁶ Ω m² in the ab plane and 34.2 along c, with a harmonic mean of 31.4."]}, "run_times": {"this_property": ["r²SCAN single point with band energies (12 atoms, 384 k-points, bands at 56 k-points): 9 s on 4 vCPUs (Intel Xeon).", "r²SCAN single point with band energies, 8 runs (12 atoms, 384 k-points): from 7 s (bands at 105 k-points) to 21 s (bands at 1,729 k-points) on 16 vCPUs (Intel Xeon), summing to 82 s.", "BoltzTraP2, band interpolation and Boltzmann transport, 5 runs (12 atoms, 4 bands): from 8 s (56 irreducible k-points) to 26 s (1,729 irreducible k-points) on 4 vCPUs (Intel Xeon), summing to 63 s.", "Together these used 27 vCPU-minutes."]}}